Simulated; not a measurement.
{"formula": "ScHf3Mo8", "space_group": "R3m", "property": "plasma frequency and Fermi velocity", "method": {"name": "r²SCAN", "program": "The DFT code and BoltzTraP2 26.3.1", "known_error": "In our tests on 28 metals, its plasma frequencies missed the measured ones by 13% in the median and were mostly too high, most of all in the magnets Fe and FeSn, at 1.7 and 2.6 times the measured."}, "notes": ["BoltzTraP2 interpolated the bands from 663 irreducible k-points. The sums over the Fermi surface are at 300 K, without spin–orbit coupling. The plasma frequency is Drude's, unscreened. All electrons are taken to have one mean free path λ, which isn't calculated. Correlations that make electrons heavier are left out."], "structure": {"cell": {"a": 5.338, "c": 26.152}, "sites": [["Sc", "3a", 0, 0, 0], ["Hf", "3a", 0, 0, 0.1253], ["Hf", "3a", 0, 0, 0.5003], ["Hf", "3a", 0, 0, 0.625], ["Mo", "3a", 0, 0, 0.3127], ["Mo", "3a", 0, 0, 0.8127], ["Mo", "9b", 0.1666, 0.8334, 0.8958], ["Mo", "9b", 0.1665, 0.8335, 0.3961]], "relaxed_in": "r²SCAN", "starting_structure": "a guess, made by putting other elements into another crystal's structure, and relaxing or resizing it with learned potentials"}, "values": {"plasma_frequency_eV": 4.84, "rms_fermi_velocity_1e5_m_per_s": 5.62, "resistivity_times_mean_free_path_1e-16_ohm_m2": 12.5, "lowest_plasma_frequency_eV": 4.42, "highest_plasma_frequency_eV": 5.04, "resistivity_times_mean_free_path_along_best_axis_1e-16_ohm_m2": 11.6, "resistivity_times_mean_free_path_along_worst_axis_1e-16_ohm_m2": 14.7}, "ground_state": {"method": "r²SCAN", "program": "dft", "energy_above_hull_meV_per_atom": 3, "magnetic_order": "none"}, "notes_on_the_results": {"notes": ["The plasma frequency is 5.04 eV in the ab plane and 4.42 along c, with a root mean square of 4.84. On their own k-mesh, these sums have 0.51 states per eV and atom at the Fermi level.", "The resistivity times λ is 11.6 × 10⁻¹⁶ Ω m² in the ab plane and 14.7 along c, with a harmonic mean of 12.5."]}, "run_times": {"this_property": ["r²SCAN single point with band energies (12 atoms, 242 k-points, bands at 48 k-points): 34 s on 4 vCPUs (AMD EPYC).", "r²SCAN single point with band energies, 6 runs (12 atoms, 242 k-points): from 17 s (bands at 98 k-points) to 60 s (bands at 663 k-points) on 16 vCPUs (AMD EPYC), summing to 4.0 min.", "BoltzTraP2, band interpolation and Boltzmann transport, 4 runs (12 atoms): from 6 s (10 bands, 48 irreducible k-points) to 10 s (12 bands, 663 irreducible k-points) on 4 vCPUs (AMD EPYC), summing to 30 s.", "Together these used 67 vCPU-minutes."]}}